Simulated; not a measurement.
{"formula": "LaSc4Si4", "space_group": "P2_12_12_1", "property": "Bader charges", "method": {"name": "r²SCAN, with Bader's analysis of the density", "program": "our DFT code", "known_error": "In our tests on over 100 crystals, our DFT code's and VASP's mean charges of an element differed by 0.01 e in the median, and by about 0.3 e at most, in perchlorates, where our DFT code's match a calculation with all the electrons."}, "notes": ["Sites are numbered by element in the order of the structure's list, and are given only where an element's atoms differ by 0.05 e or more.", "A Bader charge is not an oxidation state: in a salt it's usually smaller, and in an alloy it also counts how the atoms share the space.", "Our own script averages the atoms' charges, and gives any maximum of the density on a bond between two like atoms of a non-metal or metalloid to those atoms.", "Electrons between the atoms, as in an electride, count as an atom's unless the density has a maximum there."], "caution": "The crystal's structure or ground state is in some doubt; see the notes after the results.", "values": {"mean_charges_e": {"La": 1.31, "Sc": 1.47, "Si": -1.8}, "charges_of_unlike_sites_e": {"Si1": -1.79, "Si2": -1.73, "Si3": -1.75, "Si4": -1.93}, "mean_basin_volumes_Å3": {"La": 22.7, "Sc": 12.4, "Si": 28.6}}, "structure": {"cell": {"a": 7.199, "b": 7.387, "c": 14.036}, "sites": [["La", "4a", 0.2293, 0.1747, 0.1591], ["Sc", "4a", 0.0658, 0.6709, 0.878], ["Sc", "4a", 0.0704, 0.6777, 0.127], ["Sc", "4a", 0.1032, 0.5027, 0.5013], ["Sc", "4a", 0.2161, 0.1847, 0.8594], ["Si", "4a", 0.0187, 0.3746, 0.0035], ["Si", "4a", 0.0921, 0.4578, 0.7116], ["Si", "4a", 0.122, 0.4834, 0.2972], ["Si", "4a", 0.231, 0.1173, 0.4978]], "relaxed_in": "r²SCAN", "starting_structure": "a guess, made by putting other elements into another crystal's structure, and relaxing or resizing it with learned potentials"}, "ground_state": {"method": "r²SCAN", "program": "our DFT code", "energy_above_hull_meV_per_atom": 28, "magnetic_order": "ferromagnetic", "kind_of_order_is_decided_in_this_method": false}, "notes_on_the_results": {"notes": ["The remaining notes are on the crystal's structure and ground state.", "The magnetic order is undecided, since the lowest states are too close to rank with confidence. DFT often gives a metal weak moments that the real one lacks, so this one's may not be real."]}, "run_times": {"this_property": ["Our DFT code, r²SCAN single point with Bader charges (36 atoms, 144 k-points, spin-polarised): 7.0 min on 16 vCPUs (Intel Xeon)."]}}